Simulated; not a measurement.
{"material": "P6₃mc BeO(0001)A on Pnma GdScO₃(110)", "family": "junctions of semiconductors and insulators", "design": {"substrate": "GdScO3", "film": "BeO", "fit": 1}, "method": "One abrupt interface between two stoichiometric slabs in vacuum, at 0 K, with the film strained to the substrate. Indices are on the axes of each space group's standard setting. Each crystal was relaxed beforehand in r²SCAN+rVV10 in VASP. The learned potential PET-MAD ranked its faces and endings, and with D3 chose the arrangement, and but for magnetic metals and some other magnets set the film's thinning and inner displacements and each slab's far face, which DFT holds as they are. r²SCAN+rVV10 in our DFT code (PAW, 480 eV, dipole correction) relaxed up to 6 Å on each side of the interface, and the same atoms of each slab alone, for up to three pairs of endings. The values are those of the pair with the highest work of separation less the cost of its two cuts, which is the potential's less what the bare slabs gain in DFT. Band edges are those of the unstrained bulk crystals in HSE06, plus any spin–orbit shift from r²SCAN in VASP, lined up by the atoms' potentials in each slab's middle, and followed to the interface along any field there.", "check_against_measurements": {"summary": "The valence offsets were compared with published measurements on 103 pairs, whatever face was measured, and the conduction offsets on 40, many of them derived from measured gaps. They were 0.91 and 0.93 eV off (root mean square). Half of the valence offsets were within 0.38 eV, but 19 missed by over 1 eV, and the worst by 3.9 eV. Sorted afterwards, those with a face that is said to be made neutral by a partly filled plane, or with a warning of a field, did no better than predicting no change, and those with a gap of over 6 eV were about 1.2 eV off. The work and the dipole are unchecked. About a fifth of the library was added after this comparison: most of its magnets, ordered alloys and semimetals, every crystal of over 24 atoms, and those with Pr, Nd or a noble gas.", "properties": {"valence offset": {"bar": "missed, with a mean error in a change of 0.92 eV, against a bar of 0.35 and 1.76 for predicting no change", "least_change_taken_as_resolved": "0.95 eV"}, "conduction offset": {"bar": "missed, with a mean error in a change of 0.70 eV, against a bar of 0.35 and 1.42 for predicting no change", "least_change_taken_as_resolved": "0.95 eV"}}}, "known_limit": "Where our DFT code holds a lanthanide's 4f shell in the core, it uses pslibrary's PAW files with an added f projector. That projector was set by agreement with VASP, so a repeat in VASP isn't wholly independent.", "warnings": ["The 4f electrons of Gd are held in the core, as for a trivalent atom, by pslibrary's PAW files with an added f projector that was set by agreement with VASP.", "Nothing tests how far the two crystals would react in time, or whether this interface could be grown. Other faces, endings or oxygen contents can give very different values."], "caution": "Some of these results are doubtful; see the notes after them.", "substrate": {"formula": "GdScO3", "space_group": "Pnma", "lattice_lengths_A": [5.74, 7.91, 5.451], "face": "(110)", "cells_in_the_ending": 1, "outer_planes_before_relaxing": "Gd, O₂ at 0.4 Å, O at 0.9 Å, Sc₂ at 1.5 Å (the cut goes through a plane of GdO₄, and leaves it partly filled, with O₂)", "on_the_relaxed_bare_face": "each element's outermost atom lies at a depth of 0.0 Å for Gd, 0.1 Å for O and 1.2 Å for Sc", "hse06_gap_eV": 6.28, "r2scan_rvv10_gap_without_spin_orbit_coupling_eV": 5.03, "spin_orbit_coupling_included": true, "bare_ionisation_energy_eV": 5.73, "bare_electron_affinity_eV": -0.55}, "film": {"formula": "BeO", "space_group": "P6_3mc", "lattice_lengths_A": [2.689, 2.689, 4.366], "face": "(0001)A", "cells_in_the_ending": 4, "outer_planes_before_relaxing": "Be₃, O₄ at 0.5 Å, Be₄ at 2.2 Å, O₄ at 2.7 Å", "on_the_relaxed_bare_face": "each element's outermost atom lies at a depth of 0.0 Å for Be and 0.1 Å for O", "note": "The lattice lengths are the unstrained crystal's, and the bare levels the strained film's.", "hse06_gap_eV": 9.59, "r2scan_rvv10_gap_without_spin_orbit_coupling_eV": 8.51, "spin_orbit_coupling_included": false, "bare_ionisation_energy_eV": 7.8, "bare_electron_affinity_eV": -1.8}, "fit": "8 cells of BeO(0001)A on 1 of GdScO₃(110), with [11-20] along [001], in 53.3 Å² and 224 atoms; the film is strained by +4.9% and +1.4% in the plane and −1.0% along its normal", "values": {"valence_offset_eV": -0.76, "conduction_offset_eV": 2.55, "work_of_separation_J_per_m2": 2.02, "shortest_distance_across_A": 1.61, "interface_dipole_eV": 1.31, "alignment": "straddling (type I), with the lower conduction edge in GdScO₃ and the higher valence edge in GdScO₃"}, "standard_errors": {"valence_offset_eV": 0.24, "conduction_offset_eV": 0.24, "interface_dipole_eV": 0.24}, "definitions": {"valence_offset_eV": "The film's valence edge less the substrate's.", "conduction_offset_eV": "The film's conduction edge less the substrate's.", "work_of_separation_J_per_m2": "The energy to part the interface into two relaxed slabs, with the film still strained.", "shortest_distance_across_A": "The shortest distance between an atom of the substrate and one of the film.", "interface_dipole_eV": "How far joining raises the film's levels against the substrate's, from where a common vacuum level puts them.", "standard_errors": "Rough allowances for tied endings, a field in a slab, charge in r²SCAN's bands or a semimetal's gap on the k-mesh. They aren't statistical, and leave out the method's own error."}, "search": ["the learned potential PET-MAD, with D3's dispersion, relaxed 64 placings of 4 pairs of endings, and has a work of separation of 2.18 J/m² for this one", "GdScO₃ ends, before relaxing and in one cell of its face, in Gd, O₂ at 0.4 Å, O at 0.9 Å, Sc₂ at 1.5 Å (the cut goes through a plane of GdO₄, and leaves it partly filled, with O₂)", "BeO(0001)A is made neutral by a partly filled outer plane, and ends, before relaxing and in 4 cells of its face, in Be₃, O₄ at 0.5 Å, Be₄ at 2.2 Å, O₄ at 2.7 Å", "the potential has no spin, and was given Y in place of Gd"], "other_endings": ["in the same DFT with BeO ending in O, Be₄ at 1.7 Å, O₄ at 2.2 Å, which ranks 0.17 J/m² behind: valence offset −3.10 eV, conduction offset +0.22 eV, dipole +0.73 eV and work of separation 2.29 J/m², with a bare ionisation energy of 9.55 eV for BeO and Be–O nearest across (its joined cell's furthest atom, of Gd, moved 0.80 Å; less sure, for a field in a slab, states deep in a bare slab's gap and a rearranged bare slab)", "in the same DFT with GdScO₃ ending in O₂, GdO at 0.7 Å, Sc₂ at 1.4 Å, GdO at 2.1 Å (the cut goes through a plane of GdO₃, and leaves it partly filled, with O₂) and BeO ending in O, Be₄ at 1.7 Å, O₄ at 2.2 Å, which ranks 0.31 J/m² behind: valence offset −2.48 eV, conduction offset +0.83 eV, dipole −0.36 eV and work of separation 2.25 J/m², with a bare ionisation energy of 7.43 eV for GdScO₃, a bare ionisation energy of 9.55 eV for BeO and Be–O nearest across (its joined cell's furthest atom, of O, moved 2.02 Å; less sure, for a field in a slab, states deep in a bare slab's gap, a rearranged joined cell and a rearranged bare slab)"], "bonding": "shortest distance across 1.61 Å (Be–O, the film's atom first); contacts within 1.17 times their covalent radii and 0.7 Å of both atoms' shortest: Be–O 5.6 per nm² at 1.61–1.66 Å, O–Gd 5.6 per nm² at 2.31–2.33 Å", "structure": {"cell_A": [[5.451, 0.0, 0.0], [0.0, 9.773, 0.0], [0.0, 0.0, 51.2]], "symbols": "Gd O O O Sc Sc O Gd O O O O Gd O Sc Sc O Gd O O O O Gd O Sc Sc O Gd O O O O Gd O Sc Sc O Gd O O O O Gd O Sc Sc O Gd O O O O Gd O Sc Sc O Gd O O O O Gd O Sc Sc O Gd O O O O Gd O Sc Sc O O O Gd Be O O O O Be Be Be Be O O O O Be Be Be Be O O O O Be Be Be Be O O O O Be Be Be Be O O O O Be Be Be Be O O O O Be Be Be Be O O O O Be Be Be Be O O O O Be Be Be Be O O O O Be Be Be Be O O O O Be Be Be Be O O O O Be Be Be Be O O O O Be Be Be Be O O O O Be Be Be Be O O O O Be Be Be Be O O O O Be Be Be Be O O O O Be Be Be Be O O O O Be Be Be Be O O O O Be Be Be", "substrate_atoms": 80, "positions_from_the_learned_potential_A": [[5.38, 0.52, 6.67], [0.87, 8.33, 6.76], [3.3, 0.3, 6.84], [4.71, 2.64, 7.17], [2.9, 2.1, 7.84], [0.08, 6.92, 7.87], [1.11, 0.94, 8.41], [2.5, 8.82, 8.54], [2.06, 3.77, 8.61], [4.59, 5.44, 8.93], [1.66, 6.76, 8.99], [4.68, 8.32, 9.06], [0.0, 3.38, 9.13], [3.76, 1.38, 9.49], [5.45, 0.32, 10.13], [2.78, 5.21, 9.9], [1.65, 9.02, 10.63], [0.11, 6.95, 10.93], [0.7, 2.11, 10.95], [3.78, 3.77, 11.12], [1.11, 4.98, 11.24], [3.43, 6.64, 11.43], [2.82, 1.78, 11.5], [4.39, 9.53, 11.77], [2.73, 8.43, 12.31], [0.0, 3.54, 12.31], [1.04, 7.36, 12.91], [2.63, 5.35, 13.19], [2.05, 0.43, 13.23], [4.41, 2.1, 13.43], [1.68, 3.3, 13.52], [4.77, 4.97, 13.72], [5.35, 0.05, 13.76], [3.77, 7.81, 14.04], [0.0, 6.74, 14.64], [2.73, 1.86, 14.64], [1.68, 5.67, 15.24], [0.1, 3.67, 15.51], [0.68, 8.52, 15.56], [3.77, 0.41, 15.76], [1.04, 1.62, 15.84], [3.41, 3.28, 16.04], [2.83, 8.13, 16.09], [4.41, 6.13, 16.36], [2.73, 5.06, 16.96], [0.0, 0.17, 16.96], [1.04, 3.99, 17.56], [2.63, 1.98, 17.83], [2.05, 6.83, 17.88], [4.41, 8.5, 18.08], [1.68, 9.7, 18.16], [4.77, 1.6, 18.36], [5.35, 6.45, 18.41], [3.77, 4.44, 18.68], [0.0, 3.37, 19.28], [2.73, 8.26, 19.28], [1.67, 2.28, 19.84], [0.09, 0.26, 20.09], [0.7, 5.16, 20.16], [3.85, 6.82, 20.31], [1.04, 8.04, 20.46], [3.41, 9.69, 20.65], [2.83, 4.85, 20.67], [4.38, 2.73, 20.96], [2.73, 1.69, 21.52], [0.04, 6.6, 21.67], [1.03, 0.61, 22.11], [2.68, 8.44, 22.49], [2.01, 3.52, 22.57], [4.38, 5.06, 22.5], [1.88, 6.36, 22.63], [4.72, 8.0, 22.97], [5.29, 2.99, 22.99], [3.78, 1.01, 23.22], [0.08, 9.69, 23.73], [2.87, 4.97, 23.73], [1.83, 8.99, 24.51], [0.58, 1.7, 24.67], [3.91, 3.54, 24.67], [2.76, 1.5, 25.17], [4.2, 2.26, 44.53], [0.2, 7.89, 44.01], [4.2, 0.76, 44.01], [2.76, 7.89, 44.01], [1.48, 0.59, 43.85], [2.74, 1.36, 43.38], [4.2, 8.74, 43.61], [0.22, 1.36, 43.38], [1.48, 8.88, 43.39], [2.84, 1.44, 41.77], [4.21, 8.77, 41.9], [0.12, 1.44, 41.77], [1.48, 8.77, 41.77], [0.11, 7.95, 41.29], [4.2, 0.62, 41.29], [2.84, 7.95, 41.29], [1.48, 0.62, 41.26], [0.12, 7.94, 39.65], [4.2, 0.61, 39.65], [2.84, 7.94, 39.65], [1.48, 0.61, 39.65], [2.84, 1.43, 39.13], [4.21, 8.76, 39.13], [0.12, 1.43, 39.13], [1.48, 8.76, 39.13], [2.84, 1.44, 37.48], [4.21, 8.77, 37.48], [0.12, 1.44, 37.48], [1.48, 8.77, 37.48], [0.12, 7.95, 36.97], [4.2, 0.62, 36.97], [2.84, 7.95, 36.97], [1.48, 0.62, 36.97], [0.12, 7.94, 35.32], [4.2, 0.61, 35.32], [2.84, 7.94, 35.32], [1.48, 0.61, 35.32], [2.84, 1.43, 34.81], [4.21, 8.76, 34.81], [0.12, 1.43, 34.81], [1.48, 8.76, 34.81], [2.84, 1.44, 33.16], [4.21, 8.77, 33.16], [0.12, 1.44, 33.16], [1.48, 8.77, 33.16], [0.12, 7.95, 32.65], [4.2, 0.62, 32.65], [2.84, 7.95, 32.65], [1.48, 0.62, 32.65], [0.12, 7.94, 31.0], [4.2, 0.61, 31.0], [2.84, 7.94, 31.0], [1.48, 0.61, 31.0], [2.84, 1.43, 30.49], [4.21, 8.76, 30.49], [0.12, 1.43, 30.49], [1.48, 8.76, 30.49], [2.86, 1.43, 28.85], [4.22, 8.79, 28.79], [0.11, 1.43, 28.85], [1.5, 8.76, 28.87], [0.19, 7.92, 28.25], [4.21, 0.65, 28.29], [2.83, 7.97, 28.39], [1.5, 0.6, 28.31], [0.19, 8.07, 26.65], [4.29, 0.55, 26.56], [2.89, 7.91, 26.72], [1.46, 0.55, 26.75], [4.27, 8.72, 26.62], [0.22, 1.47, 26.24], [1.53, 8.75, 26.13], [1.48, 7.14, 44.53], [2.92, 3.0, 44.01], [1.48, 5.65, 44.01], [0.03, 3.0, 44.01], [4.2, 5.48, 43.85], [0.02, 6.24, 43.38], [1.48, 3.85, 43.61], [2.94, 6.24, 43.38], [4.21, 4.0, 43.39], [0.11, 6.33, 41.77], [1.48, 3.89, 41.9], [2.84, 6.33, 41.77], [4.21, 3.88, 41.77], [2.84, 3.06, 41.29], [1.48, 5.51, 41.29], [0.12, 3.06, 41.29], [4.2, 5.5, 41.26], [2.84, 3.05, 39.65], [1.48, 5.49, 39.65], [0.12, 3.05, 39.65], [4.2, 5.49, 39.65], [0.12, 6.32, 39.13], [1.48, 3.87, 39.13], [2.84, 6.32, 39.13], [4.21, 3.87, 39.13], [0.12, 6.33, 37.48], [1.48, 3.88, 37.48], [2.84, 6.33, 37.48], [4.21, 3.88, 37.48], [2.84, 3.06, 36.97], [1.48, 5.5, 36.97], [0.12, 3.06, 36.97], [4.2, 5.5, 36.97], [2.84, 3.05, 35.32], [1.48, 5.49, 35.32], [0.12, 3.05, 35.32], [4.2, 5.49, 35.32], [0.12, 6.32, 34.81], [1.48, 3.87, 34.81], [2.84, 6.32, 34.81], [4.21, 3.87, 34.81], [0.12, 6.33, 33.16], [1.48, 3.88, 33.16], [2.84, 6.33, 33.16], [4.21, 3.88, 33.16], [2.84, 3.06, 32.65], [1.48, 5.5, 32.65], [0.12, 3.06, 32.65], [4.2, 5.5, 32.65], [2.84, 3.05, 31.0], [1.48, 5.49, 31.0], [0.12, 3.05, 31.0], [4.2, 5.49, 31.0], [0.12, 6.32, 30.49], [1.48, 3.87, 30.49], [2.84, 6.32, 30.49], [4.21, 3.87, 30.49], [0.12, 6.34, 28.83], [1.45, 3.89, 28.83], [2.84, 6.34, 28.81], [4.19, 3.88, 28.88], [2.86, 3.02, 28.37], [1.43, 5.55, 28.31], [0.06, 3.03, 28.4], [4.26, 5.48, 28.27], [2.77, 3.1, 26.78], [1.56, 5.45, 26.67], [0.08, 3.07, 26.78], [4.11, 5.4, 26.67], [1.44, 3.92, 26.77], [2.86, 6.29, 26.67], [4.14, 3.88, 26.24]], "relaxed_positions_A": [[5.38, 0.52, 6.67], [0.87, 8.33, 6.76], [3.3, 0.3, 6.84], [4.71, 2.64, 7.17], [2.9, 2.1, 7.84], [0.08, 6.92, 7.87], [1.11, 0.94, 8.41], [2.5, 8.82, 8.54], [2.06, 3.77, 8.61], [4.59, 5.44, 8.93], [1.66, 6.76, 8.99], [4.68, 8.32, 9.06], [0.0, 3.38, 9.13], [3.76, 1.38, 9.49], [5.45, 0.32, 10.13], [2.78, 5.21, 9.9], [1.65, 9.02, 10.63], [0.11, 6.95, 10.93], [0.7, 2.11, 10.95], [3.78, 3.77, 11.12], [1.11, 4.98, 11.24], [3.43, 6.64, 11.43], [2.82, 1.78, 11.5], [4.39, 9.53, 11.77], [2.73, 8.43, 12.31], [0.0, 3.54, 12.31], [1.04, 7.36, 12.91], [2.63, 5.35, 13.19], [2.05, 0.43, 13.23], [4.41, 2.1, 13.43], [1.68, 3.3, 13.52], [4.77, 4.97, 13.72], [5.35, 0.05, 13.76], [3.77, 7.81, 14.04], [0.0, 6.74, 14.64], [2.73, 1.86, 14.64], [1.68, 5.67, 15.24], [0.1, 3.67, 15.51], [0.68, 8.52, 15.56], [3.77, 0.41, 15.76], [1.04, 1.62, 15.84], [3.41, 3.28, 16.04], [2.83, 8.13, 16.09], [4.41, 6.13, 16.36], [2.73, 5.06, 16.96], [0.0, 0.17, 16.96], [1.04, 3.99, 17.56], [2.63, 1.98, 17.83], [2.05, 6.83, 17.88], [4.41, 8.5, 18.08], [1.68, 9.7, 18.16], [4.77, 1.6, 18.36], [5.35, 6.45, 18.41], [3.77, 4.44, 18.68], [0.0, 3.37, 19.28], [2.73, 8.26, 19.28], [1.65, 2.29, 19.89], [0.09, 0.26, 20.11], [0.67, 5.13, 20.21], [3.83, 6.84, 20.37], [1.06, 8.01, 20.49], [3.38, 9.7, 20.65], [2.83, 4.82, 20.7], [4.37, 2.72, 20.95], [2.73, 1.68, 21.55], [0.04, 6.57, 21.7], [1.04, 0.62, 22.17], [2.68, 8.42, 22.49], [2.05, 3.46, 22.67], [4.38, 5.04, 22.53], [1.87, 6.31, 22.66], [4.76, 7.99, 23.0], [5.3, 2.97, 23.01], [3.81, 0.98, 23.22], [0.09, 9.66, 23.77], [2.89, 4.95, 23.77], [1.84, 8.99, 24.59], [0.53, 1.67, 24.76], [3.94, 3.56, 24.75], [2.75, 1.5, 25.18], [4.2, 2.25, 44.62], [0.19, 7.88, 44.1], [4.2, 0.75, 44.11], [2.76, 7.88, 44.1], [1.47, 0.59, 43.94], [2.74, 1.35, 43.47], [4.2, 8.73, 43.7], [0.21, 1.35, 43.47], [1.48, 8.87, 43.48], [2.83, 1.43, 41.86], [4.2, 8.77, 41.99], [0.11, 1.43, 41.86], [1.48, 8.76, 41.86], [0.11, 7.94, 41.39], [4.2, 0.61, 41.38], [2.84, 7.94, 41.39], [1.47, 0.61, 41.35], [0.11, 7.93, 39.74], [4.2, 0.6, 39.74], [2.84, 7.93, 39.74], [1.47, 0.6, 39.74], [2.84, 1.42, 39.22], [4.2, 8.75, 39.22], [0.11, 1.42, 39.22], [1.48, 8.75, 39.22], [2.84, 1.43, 37.58], [4.2, 8.76, 37.58], [0.11, 1.43, 37.58], [1.48, 8.76, 37.58], [0.11, 7.94, 37.06], [4.2, 0.61, 37.06], [2.84, 7.94, 37.06], [1.47, 0.61, 37.06], [0.11, 7.93, 35.42], [4.2, 0.6, 35.42], [2.84, 7.93, 35.42], [1.47, 0.6, 35.42], [2.84, 1.42, 34.9], [4.2, 8.75, 34.9], [0.11, 1.42, 34.9], [1.48, 8.75, 34.9], [2.84, 1.43, 33.25], [4.2, 8.76, 33.25], [0.11, 1.43, 33.25], [1.48, 8.76, 33.25], [0.11, 7.94, 32.74], [4.2, 0.61, 32.74], [2.84, 7.94, 32.74], [1.47, 0.61, 32.74], [0.11, 7.93, 31.09], [4.2, 0.6, 31.09], [2.84, 7.93, 31.09], [1.47, 0.6, 31.09], [2.84, 1.42, 30.58], [4.2, 8.75, 30.58], [0.11, 1.42, 30.58], [1.48, 8.75, 30.58], [2.85, 1.43, 28.95], [4.21, 8.77, 28.9], [0.1, 1.43, 28.95], [1.49, 8.75, 28.97], [0.18, 7.92, 28.33], [4.2, 0.64, 28.38], [2.83, 7.96, 28.47], [1.5, 0.6, 28.4], [0.18, 8.06, 26.74], [4.28, 0.54, 26.67], [2.89, 7.9, 26.8], [1.45, 0.55, 26.84], [4.27, 8.72, 26.69], [0.21, 1.45, 26.32], [1.52, 8.74, 26.2], [1.47, 7.14, 44.62], [2.92, 2.99, 44.1], [1.47, 5.64, 44.11], [0.03, 2.99, 44.1], [4.2, 5.47, 43.94], [0.01, 6.23, 43.47], [1.47, 3.84, 43.7], [2.94, 6.23, 43.47], [4.2, 3.99, 43.48], [0.11, 6.32, 41.86], [1.48, 3.88, 41.99], [2.84, 6.32, 41.86], [4.2, 3.87, 41.86], [2.84, 3.05, 41.39], [1.47, 5.5, 41.38], [0.11, 3.05, 41.39], [4.2, 5.49, 41.35], [2.84, 3.04, 39.74], [1.47, 5.48, 39.74], [0.11, 3.04, 39.74], [4.2, 5.48, 39.74], [0.11, 6.31, 39.22], [1.48, 3.86, 39.22], [2.84, 6.31, 39.22], [4.2, 3.86, 39.22], [0.11, 6.32, 37.58], [1.48, 3.88, 37.58], [2.84, 6.32, 37.58], [4.2, 3.88, 37.58], [2.84, 3.05, 37.06], [1.47, 5.49, 37.06], [0.11, 3.05, 37.06], [4.2, 5.49, 37.06], [2.84, 3.04, 35.42], [1.47, 5.48, 35.42], [0.11, 3.04, 35.42], [4.2, 5.48, 35.42], [0.11, 6.31, 34.9], [1.48, 3.86, 34.9], [2.84, 6.31, 34.9], [4.2, 3.86, 34.9], [0.11, 6.32, 33.25], [1.48, 3.88, 33.25], [2.84, 6.32, 33.25], [4.2, 3.88, 33.25], [2.84, 3.05, 32.74], [1.47, 5.49, 32.74], [0.11, 3.05, 32.74], [4.2, 5.49, 32.74], [2.84, 3.04, 31.09], [1.47, 5.48, 31.09], [0.11, 3.04, 31.09], [4.2, 5.48, 31.09], [0.11, 6.31, 30.58], [1.48, 3.86, 30.58], [2.84, 6.31, 30.58], [4.2, 3.86, 30.58], [0.11, 6.33, 28.93], [1.45, 3.88, 28.94], [2.84, 6.33, 28.92], [4.19, 3.87, 28.98], [2.85, 3.02, 28.45], [1.43, 5.55, 28.4], [0.06, 3.03, 28.48], [4.25, 5.47, 28.36], [2.77, 3.1, 26.87], [1.55, 5.44, 26.77], [0.08, 3.06, 26.87], [4.11, 5.41, 26.77], [1.44, 3.91, 26.83], [2.86, 6.27, 26.74], [4.15, 3.89, 26.31]], "largest_force_eV_per_A": 0.071}, "notes_on_the_results": {"warnings": ["GdScO₃'s bare levels, and so the dipole, are those of its partly filled plane, and may be far from a real surface's. So may the line-up, where the crystals hardly bond.", "The slab of BeO carries a field, by which its levels are put 1.60 eV higher at the interface than in its middle. The values are less sure for that.", "Alone, the slab of BeO has states deep in its gap, as a face that isn't fully reconstructed does. Its bare levels, the dipole and the work may therefore be far from a real surface's, and so may the line-up where the crystals hardly bond."]}, "run_times": ["structure search with the learned potential PET-MAD and D3 (224 atoms): 786 s on 16 vCPUs (Intel Xeon).", "r²SCAN+rVV10 potentials and edges of a bulk crystal in our DFT code (20 atoms): 10 s on 16 vCPUs (AMD EPYC).", "HSE06 band edges of a bulk crystal in our DFT code (20 atoms): 62 s on 60 vCPUs (AMD EPYC).", "r²SCAN+rVV10 potentials and edges of a bulk crystal in our DFT code (4 atoms): 3 s on 16 vCPUs (AMD EPYC).", "HSE06 band edges of a bulk crystal in our DFT code (4 atoms): 4 s on 16 vCPUs (AMD EPYC).", "r²SCAN+rVV10 relaxation of a slab in our DFT code, 5 runs (80 to 224 atoms): 220 to 3,604 s each on 16 vCPUs (AMD EPYC, Intel Xeon).", "r²SCAN+rVV10 single point of a slab in our DFT code, 5 runs (80 to 224 atoms): 91 to 597 s each on 16 vCPUs (AMD EPYC, Intel Xeon).", "r²SCAN+rVV10 relaxation of a slab in our DFT code, 2 runs (144 atoms): 81 to 131 s each on 16 vCPUs (AMD EPYC).", "r²SCAN+rVV10 single point of a slab in our DFT code, 2 runs (144 atoms): 44 to 61 s each on 16 vCPUs (AMD EPYC, Intel Xeon)."]}